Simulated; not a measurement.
{"formula": "RbBa2SbO5", "space_group": "Immm", "property": "effective masses", "method": {"name": "r²SCAN without spin–orbit coupling or phonons, as the bare bands' conductivity masses, averaged over each edge's carriers at 300 K", "program": "The DFT code and BoltzTraP2 26.3.1", "known_error": "We have no test on bands as narrow as its holes', whose masses depend strongly on the functional, and whose real carriers often hop as small polarons, while in our tests the electrons' masses of 12 semiconductors were 8% off HSE06's."}, "notes": ["A carrier's mass is the harmonic mean over directions.", "The distance to the next band is the least at one k-point, among the states within 0.1 eV of the edge.", "Coordinates of k are in the reciprocal axes of the conventional cell.", "The remaining notes are on the crystal's structure and ground state.", "The gap in r²SCAN is typically 20 to 30% too narrow, by our tests."], "values": {"electron_mass_mₑ": 0.48, "electron_masses_by_direction_mₑ": {"along a": 0.4, "along c": 0.47, "along b": 0.63}, "electron_density_of_states_mass_mₑ": 0.48, "effective_density_of_conduction_states_at_300_K_per_cm3": 8.2e+18, "conduction_bottom_at": "Γ", "distance_to_the_next_conduction_band_eV": 1.46, "hole_mass_mₑ": 3.4, "hole_masses_by_direction_mₑ": {"along a": 2.3, "along b": 3.9, "along c": 4.9}, "hole_density_of_states_mass_mₑ": 4.6, "effective_density_of_valence_states_at_300_K_per_cm3": 2.5e+20, "valence_top_at": "zone-boundary point k = (0.5, 0, 0.5)", "distance_to_the_next_valence_band_eV": 0.09}, "structure": {"cell": {"a": 4.12, "b": 6.511, "c": 11.958}, "sites": [["Rb", "2a", 0, 0, 0], ["Ba", "4j", 0.5, 0, 0.2733], ["Sb", "2c", 0.5, 0.5, 0], ["O", "2d", 0.5, 0, 0.5], ["O", "8l", 0, 0.2098, 0.3778]], "relaxed_in": "r²SCAN", "starting_structure": "a guess, made by putting other elements into another crystal's structure, and relaxing or resizing it with learned potentials"}, "ground_state": {"method": "r²SCAN", "program": "dft", "energy_above_hull_meV_per_atom": 0, "magnetic_order": "none"}, "run_times": {"this_property": ["r²SCAN single point with band energies, 2 runs (9 atoms, 72 k-points): 9 s (bands at 31 k-points) and 19 s (bands at 65 k-points) on 4 vCPUs (Intel Xeon).", "r²SCAN single point with band energies, 4 runs (9 atoms, 72 k-points): from 7 s (bands at 287 k-points) to 8 s (bands at 320 k-points) on 16 vCPUs, summing to 29 s.", "BoltzTraP2, band interpolation and Boltzmann transport (9 atoms, 4 bands, 532 irreducible k-points): 23 s on 4 vCPUs (Intel Xeon).", "Together these used 11 vCPU-minutes."]}}